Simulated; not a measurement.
{"series": "Local modes of Si_Ga–N_i in wurtzite GaN, by charge", "what_changes": "the charge", "about": "These values are gathered from the members' own records, and the series may have further members that aren't given here. A pair of members is compared in the methods that have both. The methods disagree on it if two put it in opposite orders, each by more than any stated margin, and it's otherwise too close to tell if one is within that margin. Signs are counted likewise. A percentage is null where the mean size is within the margin. Agreement between methods doesn't show that they're right.", "quantities": [{"quantity": "the harmonic wavenumber of the highest local vibrational mode of the defect's light atoms and their neighbours, in cm⁻¹", "methods_and_checks": ["Plane-wave PAW DFT in VASP, by finite displacements, in cells of 64 to 224 sites. Each method relaxes the defect itself, on one fixed lattice. A mode counts as local only outside the host's phonon bands, so a defect with none may still vibrate faster than one whose mode lies in a gap between them. Another method's value is for the mode that is highest in r²SCAN, though it may not be that method's own highest. It's r²SCAN's value times their ratio, which may be from a smaller cell or fewer k-points. A small v is a vacancy. For modes of heavier atoms, r²SCAN passed a check against 45 measured lines in semiconductors, with none in an oxide. It found no mode for one. Its harmonic values of the rest were 2.0% off on average and 9% at worst, and its changes between defects in one host were 8% off, with the right sign in 269 of the 270 that were over 3%. HSE06 was about 2% off, and PBEsol and RPBE 3 to 4% too low."], "members": [{"member": "0", "note": "In r²SCAN it lies 56% above the host's phonon bands. The light atom with the largest share is N (65%), which is nearest to N at 1.45 Å and Si at 1.66 Å.", "r²SCAN": 1158.0, "HSE06": 1201.0, "PBEsol": 1145.0, "RPBE": 1143.0}, {"member": "+1", "note": "In r²SCAN it lies 72% above the host's phonon bands. The light atom with the largest share is N (56%), which is nearest to N at 1.35 Å and Si at 1.69 Å.", "r²SCAN": 1279.0, "HSE06": 1338.0, "PBEsol": 1278.0, "RPBE": 1268.0}], "agreement": {"margin": 10.0, "all methods": {"on_each_member's_sign": {"agree": 2, "disagree": 0}, "on_each_pair's_order": {"agree": 1, "disagree": 0}}, "HSE06 against r²SCAN": {"on_each_member's_sign": {"agree": 2, "disagree": 0}, "on_each_pair's_order": {"agree": 1, "disagree": 0}, "mean_difference": 51.0, "mean_absolute_difference_as_percent_of_the_mean_size": 4.2, "mean_absolute_difference_in_changes_between_members_as_percent_of_their_mean_size": 13.2}, "PBEsol against r²SCAN": {"on_each_member's_sign": {"agree": 2, "disagree": 0}, "on_each_pair's_order": {"agree": 1, "disagree": 0}, "mean_difference": -7.0, "mean_absolute_difference_as_percent_of_the_mean_size": 0.6, "mean_absolute_difference_in_changes_between_members_as_percent_of_their_mean_size": 9.9}, "RPBE against r²SCAN": {"on_each_member's_sign": {"agree": 2, "disagree": 0}, "on_each_pair's_order": {"agree": 1, "disagree": 0}, "mean_difference": -13.0, "mean_absolute_difference_as_percent_of_the_mean_size": 1.1, "mean_absolute_difference_in_changes_between_members_as_percent_of_their_mean_size": 3.3}}}]}